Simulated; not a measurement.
{"material": "P6₃/mmc MoTe₂(0001) on R-3 ZnPdF₆(0001)", "family": "junctions of semiconductors and insulators", "design": {"substrate": "ZnPdF6", "film": "MoTe2", "fit": 1}, "method": "One abrupt interface between two stoichiometric slabs in vacuum, at 0 K, with the film strained to the substrate. Indices are on the axes of each space group's standard setting. Each crystal was relaxed beforehand in r²SCAN+rVV10 in VASP. The learned potential PET-MAD ranked its faces and endings, and with D3 chose the arrangement, and but for magnetic metals and some other magnets set the film's thinning and inner displacements and each slab's far face, which DFT holds as they are. r²SCAN+rVV10 in our DFT code (PAW, 480 eV, dipole correction) relaxed up to 6 Å on each side of the interface, and the same atoms of each slab alone, for up to three pairs of endings. The values are those of the pair with the highest work of separation less the cost of its two cuts, which is the potential's less what the bare slabs gain in DFT. Band edges are those of the unstrained bulk crystals in HSE06, plus any spin–orbit shift from r²SCAN in VASP, lined up by the atoms' potentials in each slab's middle, and followed to the interface along any field there.", "check_against_measurements": {"summary": "The valence offsets were compared with published measurements on 103 pairs, whatever face was measured, and the conduction offsets on 40, many of them derived from measured gaps. They were 0.91 and 0.93 eV off (root mean square). Half of the valence offsets were within 0.38 eV, but 19 missed by over 1 eV, and the worst by 3.9 eV. Sorted afterwards, those with a face that is said to be made neutral by a partly filled plane, or with a warning of a field, did no better than predicting no change, and those with a gap of over 6 eV were about 1.2 eV off. The work and the dipole are unchecked. About a fifth of the library was added after this comparison: most of its magnets, ordered alloys and semimetals, every crystal of over 24 atoms, and those with Pr, Nd or a noble gas.", "properties": {"valence offset": {"bar": "missed, with a mean error in a change of 0.92 eV, against a bar of 0.35 and 1.76 for predicting no change", "least_change_taken_as_resolved": "0.95 eV"}, "conduction offset": {"bar": "missed, with a mean error in a change of 0.70 eV, against a bar of 0.35 and 1.42 for predicting no change", "least_change_taken_as_resolved": "0.95 eV"}}}, "known_limit": "Our DFT code often warns that a k-mesh, which is shifted off Γ, lacks the crystal's symmetry. For 107 bulk crystals with that warning, the HSE06 gaps were within 0.1 eV of VASP's. Its effect on the slabs is untested.", "warnings": ["Nothing tests how far the two crystals would react in time, or whether this interface could be grown. Other faces, endings or oxygen contents can give very different values."], "caution": "Some of these results are doubtful; see the notes after them.", "substrate": {"formula": "ZnPdF6", "space_group": "R-3", "lattice_lengths_A": [4.864, 4.864, 13.649], "face": "(0001)", "cells_in_the_ending": 2, "outer_planes_before_relaxing": "Zn, F₆ at 1.2 Å, Pd₂ at 2.3 Å", "on_the_relaxed_bare_face": "each element's outermost atom lies at a depth of 0.0 Å for F, 0.9 Å for Zn and 1.2 Å for Pd", "hse06_gap_eV": 3.9, "r2scan_rvv10_gap_without_spin_orbit_coupling_eV": 2.19, "spin_orbit_coupling_included": true, "bare_ionisation_energy_eV": 11.53, "bare_electron_affinity_eV": 7.63}, "film": {"formula": "MoTe2", "space_group": "P6_3/mmc", "lattice_lengths_A": [3.546, 3.546, 14.239], "face": "(0001)", "cells_in_the_ending": 1, "outer_planes_before_relaxing": "Te, Mo at 1.8 Å", "on_the_relaxed_bare_face": "each element's outermost atom lies at a depth of 0.0 Å for Te and 1.7 Å for Mo", "note": "The lattice lengths are the unstrained crystal's, and the bare levels the strained film's.", "hse06_gap_eV": 1.21, "r2scan_rvv10_gap_without_spin_orbit_coupling_eV": 0.9, "spin_orbit_coupling_included": true, "bare_ionisation_energy_eV": 5.26, "bare_electron_affinity_eV": 4.05}, "fit": "7 cells of MoTe₂(0001) on 4 of ZnPdF₆(0001), with [41-50] along [1-210], in 82.0 Å² and 212 atoms; the film is strained by +3.7% and +3.7% in the plane and −2.2% along its normal", "values": {"valence_offset_eV": 2.77, "conduction_offset_eV": 0.08, "work_of_separation_J_per_m2": 0.72, "shortest_distance_across_A": 1.92, "interface_dipole_eV": -3.5, "alignment": "between types I and II, as the two conduction edges are nearly level"}, "standard_errors": {}, "definitions": {"valence_offset_eV": "The film's valence edge less the substrate's.", "conduction_offset_eV": "The film's conduction edge less the substrate's.", "work_of_separation_J_per_m2": "The energy to part the interface into two relaxed slabs, with the film still strained.", "shortest_distance_across_A": "The shortest distance between an atom of the substrate and one of the film.", "interface_dipole_eV": "How far joining raises the film's levels against the substrate's, from where a common vacuum level puts them."}, "search": ["the learned potential PET-MAD, with D3's dispersion, relaxed 32 placings, and has a work of separation of 0.86 J/m² for this one", "ZnPdF₆(0001) is made neutral by a partly filled outer plane, and ends, before relaxing and in 2 cells of its face, in Zn, F₆ at 1.2 Å, Pd₂ at 2.3 Å", "MoTe₂ ends, before relaxing and in one cell of its face, in Te, Mo at 1.8 Å"], "other_endings": [], "bonding": "shortest distance across 1.92 Å (Te–F, the film's atom first); contacts within 1.17 times their covalent radii and 0.7 Å of both atoms' shortest: Te–F 1.2 per nm² at 1.92 Å", "structure": {"cell_A": [[-9.729, 0.0, 0.0], [4.864, -8.425, 0.0], [0.0, 0.0, 56.0]], "symbols": "Zn F F F F F F Pd Pd F F F F F F Zn Zn F F F F F F Pd Pd F F F F F F Zn Zn F F F F F F Pd Pd F F F F F F Zn Zn F F F F F F Pd Pd F F F F F F Zn Zn F F F F F F Pd Pd F F F F F F Zn Zn F F F F F F Pd Pd F F F F F F Zn Zn F F F F F F Pd Pd F F F F F F Zn Zn F F F F F F Pd Pd F F F F F F Zn Te Mo Te Te Mo Te Te Mo Te Te Mo Te Te Mo Te Te Mo Te Te Mo Te Te Mo Te Te Mo Te Te Mo Te Te Mo Te Te Mo Te Te Mo Te Te Mo Te Te Mo Te Te Mo Te Te Mo Te Te Mo Te Te Mo Te Te Mo Te Te Mo Te Te Mo Te Te Mo Te Te Mo Te Te Mo Te Te Mo Te Te Mo Te Te Mo Te", "substrate_atoms": 128, "positions_from_the_learned_potential_A": [[-2.38, -6.99, 7.48], [-0.66, -4.28, 6.69], [-3.08, -2.69, 6.63], [-0.78, -1.38, 6.76], [-5.75, -4.31, 6.66], [3.94, -7.0, 6.71], [-3.51, -5.69, 6.57], [0.12, -5.56, 7.78], [-5.03, -5.69, 7.75], [-1.66, -2.78, 8.97], [0.82, -4.23, 8.97], [-1.63, -5.62, 8.82], [-4.07, -7.02, 8.83], [-4.12, -4.22, 8.82], [3.25, -5.64, 9.0], [-2.41, -4.19, 10.11], [2.42, -4.23, 10.14], [-0.77, -1.45, 11.25], [-0.8, -4.15, 11.25], [1.56, -2.82, 11.25], [-3.2, -5.66, 11.25], [-5.66, -4.15, 11.25], [-3.3, -2.82, 11.25], [-0.0, -2.81, 12.37], [-2.43, -7.02, 12.37], [0.77, -4.17, 13.49], [0.8, -1.46, 13.49], [-1.56, -2.79, 13.49], [-4.1, -4.17, 13.49], [-1.64, -5.68, 13.49], [-4.0, -7.0, 13.49], [-0.0, -5.62, 14.64], [-4.86, -5.62, 14.64], [-5.63, -7.06, 15.8], [-0.8, -1.35, 15.8], [-5.73, -4.23, 15.8], [-3.2, -2.85, 15.8], [-3.23, -5.56, 15.8], [-0.87, -4.23, 15.8], [2.43, -4.21, 16.92], [-2.43, -4.21, 16.92], [0.77, -1.36, 18.04], [-4.07, -7.08, 18.04], [0.87, -4.2, 18.04], [-1.66, -5.57, 18.04], [-1.64, -2.87, 18.04], [-4.0, -4.2, 18.04], [0.02, -2.78, 19.12], [-2.47, -7.08, 19.14], [-5.6, -4.22, 20.33], [3.98, -6.98, 20.47], [-3.33, -5.67, 20.51], [-0.72, -4.13, 20.44], [-3.17, -2.74, 20.44], [-0.83, -1.4, 20.39], [-5.02, -5.6, 21.58], [0.33, -5.4, 21.62], [-4.33, -6.81, 22.89], [-4.1, -4.21, 22.63], [-6.55, -5.43, 22.66], [-1.66, -2.74, 22.67], [0.77, -4.11, 23.62], [-1.29, -5.44, 22.8], [-2.37, -4.31, 21.59], [-4.81, -2.77, 7.48], [-3.09, -0.06, 6.69], [-0.65, -6.9, 6.63], [1.65, -5.59, 6.76], [-8.18, -0.1, 6.66], [1.51, -2.79, 6.71], [-5.94, -1.47, 6.57], [-2.31, -1.35, 7.78], [-7.46, -1.48, 7.75], [0.78, -7.0, 8.97], [-1.61, -0.02, 8.97], [-4.06, -1.4, 8.82], [-6.5, -2.8, 8.83], [-6.56, -0.01, 8.82], [0.82, -1.43, 9.0], [0.02, -8.4, 10.11], [-0.02, -0.02, 10.14], [1.66, -5.66, 11.25], [1.64, -8.37, 11.25], [4.0, -7.04, 11.25], [-5.63, -1.45, 11.25], [-3.23, -8.37, 11.25], [-0.87, -7.04, 11.25], [2.43, -7.02, 12.37], [-4.86, -2.81, 12.37], [3.2, -8.38, 13.49], [3.23, -5.68, 13.49], [0.87, -7.0, 13.49], [-1.66, -8.38, 13.49], [-4.07, -1.46, 13.49], [-6.43, -2.79, 13.49], [-2.43, -1.4, 14.64], [-7.3, -1.4, 14.64], [-8.06, -2.85, 15.8], [1.64, -5.56, 15.8], [-8.17, -0.02, 15.8], [-0.77, -7.06, 15.8], [-5.66, -1.35, 15.8], [-3.3, -0.02, 15.8], [4.86, -8.43, 16.92], [-0.0, -8.43, 16.92], [3.2, -5.57, 18.04], [-6.5, -2.87, 18.04], [3.3, -8.41, 18.04], [-4.1, -1.36, 18.04], [0.8, -7.08, 18.04], [-1.56, -8.41, 18.04], [2.46, -6.98, 19.12], [-4.89, -2.82, 19.12], [-8.14, -0.07, 20.38], [1.56, -2.8, 20.44], [-5.71, -1.43, 20.5], [1.64, -8.41, 20.42], [-0.95, -7.02, 20.35], [1.72, -5.58, 20.3], [-7.42, -1.44, 21.57], [-2.33, -1.31, 21.55], [-6.68, -2.72, 22.78], [-6.56, -0.1, 22.73], [0.8, -1.42, 22.69], [0.97, -6.93, 22.68], [-1.57, -0.05, 22.71], [-3.94, -1.22, 22.66], [-0.09, -8.22, 21.58], [-0.15, -1.79, 49.43], [-2.24, -1.39, 47.68], [-0.15, -1.79, 45.93], [-2.23, -1.4, 42.56], [-0.15, -1.8, 40.8], [-2.23, -1.4, 39.05], [-0.15, -1.8, 35.6], [-2.23, -1.39, 33.84], [-0.15, -1.79, 32.08], [-2.21, -1.42, 28.77], [-0.16, -1.68, 26.99], [-2.24, -1.41, 25.3], [-6.4, -0.59, 49.43], [-8.49, -0.19, 47.68], [-6.41, -0.59, 45.93], [-8.48, -0.19, 42.56], [-6.4, -0.59, 40.8], [-8.49, -0.19, 39.05], [-6.4, -0.59, 35.6], [-8.49, -0.19, 33.84], [-6.41, -0.59, 32.08], [-8.46, -0.23, 28.77], [-6.4, -0.69, 26.99], [-8.47, -0.21, 25.23], [-4.32, -6.61, 49.43], [3.32, -6.21, 47.68], [-4.32, -6.61, 45.93], [3.33, -6.21, 42.56], [-4.32, -6.61, 40.8], [3.33, -6.21, 39.05], [-4.32, -6.61, 35.6], [3.33, -6.21, 33.84], [-4.32, -6.61, 32.08], [3.37, -6.28, 28.79], [-4.3, -6.67, 27.01], [3.38, -6.31, 25.24], [1.94, -7.81, 49.43], [-0.15, -7.41, 47.68], [1.93, -7.81, 45.93], [-0.15, -7.41, 42.56], [1.94, -7.82, 40.8], [-0.15, -7.41, 39.05], [1.94, -7.81, 35.6], [-0.15, -7.41, 33.84], [1.93, -7.81, 32.08], [-0.16, -7.52, 28.77], [1.94, -7.84, 27.02], [-0.15, -7.51, 25.27], [-0.84, -5.4, 49.43], [-2.93, -5.0, 47.68], [-0.85, -5.4, 45.93], [-2.93, -5.01, 42.56], [-0.84, -5.41, 40.8], [-2.93, -5.01, 39.05], [-0.84, -5.41, 35.6], [-2.93, -5.0, 33.84], [-0.85, -5.4, 32.08], [-2.91, -5.08, 28.79], [-0.92, -5.59, 27.02], [-2.92, -5.08, 25.27], [-3.62, -3.0, 49.43], [-5.71, -2.59, 47.68], [-3.63, -3.0, 45.93], [-5.71, -2.6, 42.56], [-3.62, -3.0, 40.8], [-5.71, -2.6, 39.05], [-3.62, -3.0, 35.6], [-5.71, -2.6, 33.84], [-3.63, -3.0, 32.08], [-5.64, -2.66, 28.76], [-3.57, -3.07, 27.03], [-5.62, -2.68, 25.23], [-7.1, -4.2, 49.43], [0.54, -3.8, 47.68], [-7.1, -4.2, 45.93], [0.55, -3.8, 42.56], [-7.1, -4.2, 40.8], [0.55, -3.8, 39.05], [-7.1, -4.2, 35.6], [0.55, -3.8, 33.84], [-7.1, -4.2, 32.08], [0.59, -3.86, 28.61], [-6.87, -4.32, 26.99], [0.62, -3.88, 25.58]], "relaxed_positions_A": [[-2.38, -6.99, 7.48], [-0.66, -4.28, 6.69], [-3.08, -2.69, 6.63], [-0.78, -1.38, 6.76], [-5.75, -4.31, 6.66], [3.94, -7.0, 6.71], [-3.51, -5.69, 6.57], [0.12, -5.56, 7.78], [-5.03, -5.69, 7.75], [-1.66, -2.78, 8.97], [0.82, -4.23, 8.97], [-1.63, -5.62, 8.82], [-4.07, -7.02, 8.83], [-4.12, -4.22, 8.82], [3.25, -5.64, 9.0], [-2.41, -4.19, 10.11], [2.42, -4.23, 10.14], [-0.77, -1.45, 11.25], [-0.8, -4.15, 11.25], [1.56, -2.82, 11.25], [-3.2, -5.66, 11.25], [-5.66, -4.15, 11.25], [-3.3, -2.82, 11.25], [0.0, -2.81, 12.37], [-2.43, -7.02, 12.37], [0.77, -4.17, 13.49], [0.8, -1.46, 13.49], [-1.56, -2.79, 13.49], [-4.1, -4.17, 13.49], [-1.64, -5.68, 13.49], [-4.0, -7.0, 13.49], [0.0, -5.62, 14.64], [-4.86, -5.62, 14.64], [-5.63, -7.06, 15.8], [-0.8, -1.35, 15.8], [-5.73, -4.23, 15.8], [-3.2, -2.85, 15.8], [-3.23, -5.56, 15.8], [-0.87, -4.23, 15.8], [2.43, -4.21, 16.92], [-2.43, -4.21, 16.92], [0.77, -1.36, 18.04], [-4.07, -7.08, 18.04], [0.87, -4.2, 18.04], [-1.66, -5.57, 18.04], [-1.64, -2.87, 18.04], [-4.0, -4.2, 18.04], [0.01, -2.78, 19.17], [-2.47, -7.09, 19.2], [-5.61, -4.24, 20.3], [4.02, -6.99, 20.42], [-3.28, -5.65, 20.49], [-0.71, -4.14, 20.47], [-3.18, -2.77, 20.45], [-0.84, -1.39, 20.35], [-4.99, -5.61, 21.54], [0.39, -5.38, 21.66], [-4.28, -6.85, 22.78], [-4.11, -4.24, 22.59], [-6.53, -5.46, 22.58], [-1.65, -2.74, 22.68], [0.8, -4.04, 23.85], [-1.22, -5.42, 22.85], [-2.33, -4.33, 21.67], [-4.81, -2.77, 7.48], [-3.09, -0.06, 6.69], [-0.65, -6.9, 6.63], [1.65, -5.59, 6.76], [-8.18, -0.1, 6.66], [1.51, -2.79, 6.71], [-5.94, -1.47, 6.57], [-2.31, -1.35, 7.78], [-7.46, -1.48, 7.75], [0.78, -7.0, 8.97], [-1.61, -0.02, 8.97], [-4.06, -1.4, 8.82], [-6.5, -2.8, 8.83], [-6.56, -0.01, 8.82], [0.82, -1.43, 9.0], [0.02, -8.4, 10.11], [-0.02, -0.02, 10.14], [1.66, -5.66, 11.25], [1.64, -8.37, 11.25], [4.0, -7.04, 11.25], [-5.63, -1.45, 11.25], [-3.23, -8.37, 11.25], [-0.87, -7.04, 11.25], [2.43, -7.02, 12.37], [-4.86, -2.81, 12.37], [3.2, -8.38, 13.49], [3.23, -5.68, 13.49], [0.87, -7.0, 13.49], [-1.66, -8.38, 13.49], [-4.07, -1.46, 13.49], [-6.43, -2.79, 13.49], [-2.43, -1.4, 14.64], [-7.3, -1.4, 14.64], [-8.06, -2.85, 15.8], [1.64, -5.56, 15.8], [-8.17, -0.02, 15.8], [-0.77, -7.06, 15.8], [-5.66, -1.35, 15.8], [-3.3, -0.02, 15.8], [4.86, -8.43, 16.92], [0.0, -8.43, 16.92], [3.2, -5.57, 18.04], [-6.5, -2.87, 18.04], [3.3, -8.41, 18.04], [-4.1, -1.36, 18.04], [0.8, -7.08, 18.04], [-1.56, -8.41, 18.04], [2.44, -6.98, 19.18], [-4.88, -2.8, 19.2], [-8.15, -0.08, 20.36], [1.6, -2.81, 20.39], [-5.7, -1.42, 20.49], [1.63, -8.4, 20.41], [-0.92, -7.1, 20.33], [1.75, -5.54, 20.29], [-7.41, -1.46, 21.53], [-2.34, -1.32, 21.55], [-6.68, -2.74, 22.68], [-6.6, -0.12, 22.69], [0.77, -1.47, 22.57], [1.03, -6.91, 22.72], [-1.56, -0.04, 22.66], [-3.94, -1.22, 22.66], [-0.07, -8.17, 21.67], [-0.11, -1.89, 49.73], [-2.2, -1.48, 47.98], [-0.11, -1.88, 46.23], [-2.19, -1.49, 42.86], [-0.11, -1.89, 41.11], [-2.19, -1.49, 39.35], [-0.11, -1.89, 35.9], [-2.2, -1.48, 34.15], [-0.11, -1.88, 32.39], [-2.22, -1.48, 28.96], [-0.16, -1.78, 27.18], [-2.24, -1.46, 25.44], [-6.36, -0.68, 49.73], [-8.45, -0.28, 47.98], [-6.37, -0.68, 46.23], [-8.45, -0.28, 42.86], [-6.37, -0.69, 41.11], [-8.45, -0.28, 39.35], [-6.36, -0.68, 35.9], [-8.45, -0.28, 34.15], [-6.37, -0.68, 32.39], [-8.46, -0.3, 28.96], [-6.41, -0.78, 27.2], [-8.47, -0.28, 25.39], [-4.28, -6.7, 49.73], [3.36, -6.3, 47.98], [-4.28, -6.7, 46.23], [3.37, -6.3, 42.86], [-4.28, -6.7, 41.11], [3.36, -6.3, 39.35], [-4.28, -6.7, 35.9], [3.36, -6.3, 34.15], [-4.28, -6.7, 32.39], [3.36, -6.37, 28.97], [-4.31, -6.75, 27.2], [3.36, -6.39, 25.4], [1.97, -7.9, 49.73], [-0.11, -7.5, 47.98], [1.97, -7.9, 46.23], [-0.11, -7.5, 42.86], [1.97, -7.91, 41.11], [-0.11, -7.51, 39.35], [1.97, -7.91, 35.9], [-0.11, -7.5, 34.15], [1.97, -7.9, 32.39], [-0.18, -7.59, 28.96], [1.92, -7.91, 27.21], [-0.18, -7.6, 25.43], [-0.81, -5.5, 49.73], [-2.89, -5.09, 47.98], [-0.81, -5.49, 46.23], [-2.89, -5.1, 42.86], [-0.81, -5.5, 41.11], [-2.89, -5.1, 39.35], [-0.81, -5.5, 35.9], [-2.89, -5.09, 34.15], [-0.81, -5.5, 32.39], [-2.93, -5.15, 28.96], [-0.92, -5.64, 27.19], [-2.94, -5.14, 25.43], [-3.58, -3.09, 49.73], [-5.67, -2.69, 47.98], [-3.59, -3.09, 46.23], [-5.67, -2.69, 42.86], [-3.59, -3.09, 41.11], [-5.67, -2.69, 39.35], [-3.58, -3.09, 35.9], [-5.67, -2.69, 34.15], [-3.59, -3.09, 32.39], [-5.64, -2.74, 28.97], [-3.57, -3.11, 27.22], [-5.62, -2.75, 25.41], [-7.06, -4.29, 49.73], [0.58, -3.89, 47.98], [-7.06, -4.29, 46.23], [0.59, -3.89, 42.86], [-7.06, -4.3, 41.11], [0.58, -3.89, 39.35], [-7.06, -4.3, 35.9], [0.58, -3.89, 34.15], [-7.06, -4.29, 32.39], [0.57, -3.93, 28.84], [-6.92, -4.38, 27.2], [0.6, -3.94, 25.76]], "largest_force_eV_per_A": 0.056}, "notes_on_the_results": {"warnings": ["Alone, the slab of ZnPdF₆ has states deep in its gap, as a face that isn't fully reconstructed does. Its bare levels, the dipole and the work may therefore be far from a real surface's, and so may the line-up where the crystals hardly bond.", "Alone, the slab of MoTe₂ has states deep in its gap, as a face that isn't fully reconstructed does. Its bare levels, the dipole and the work may therefore be far from a real surface's, and so may the line-up where the crystals hardly bond.", "The joined cell has next to no gap in r²SCAN, so the offsets depend on how the states there are filled.", "The joined cell has rearranged, moving an atom of Zn in ZnPdF₆ by 2.1 Å, and another search could end elsewhere.", "The crystals have begun to react or mix, and the values include that. These atoms have lost at least half of their shortest bonds to their own crystal, and are bonded to the other: 1 F of ZnPdF₆ (from Pd to Te).", "Alone, the slab of ZnPdF₆ has rearranged, moving an atom of Zn by 1.9 Å, much as in the joined cell. Its bare levels are that slab's, and the work is measured against it."]}, "run_times": ["structure search with the learned potential PET-MAD and D3 (212 atoms): 634 s on 16 vCPUs (Intel Xeon).", "r²SCAN+rVV10 potentials and edges of a bulk crystal in our DFT code, 2 runs (6 to 8 atoms): 4 to 8 s each on 16 vCPUs (AMD EPYC).", "HSE06 band edges of a bulk crystal in our DFT code, 2 runs (6 to 8 atoms): 15 to 31 s each on 16 vCPUs (AMD EPYC, Intel Xeon).", "r²SCAN+rVV10 relaxation of a slab in our DFT code, 3 runs (84 to 212 atoms): 60 to 2,956 s each on 16 vCPUs (AMD EPYC, Intel Xeon).", "r²SCAN+rVV10 single point of a slab in our DFT code (212 atoms): 606 s on 60 vCPUs (Intel Xeon).", "r²SCAN+rVV10 single point of a slab in our DFT code, 2 runs (84 to 128 atoms): 77 to 106 s each on 16 vCPUs (AMD EPYC, Intel Xeon)."]}